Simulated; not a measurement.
{"formula": "Ca2VIr3", "space_group": "P6_3/mmc", "property": "Bader charges", "method": {"name": "r²SCAN, with Bader's analysis of the density", "program": "our DFT code", "known_error": "In our tests on over 100 crystals, our DFT code's and VASP's mean charges of an element differed by 0.01 e in the median, and by about 0.3 e at most, in perchlorates, where our DFT code's match a calculation with all the electrons."}, "notes": ["A Bader charge is not an oxidation state: in a salt it's usually smaller, and in an alloy it also counts how the atoms share the space.", "Our own script averages the atoms' charges, and gives any maximum of the density on a bond between two like atoms of a non-metal or metalloid to those atoms.", "Electrons between the atoms, as in an electride, count as an atom's unless the density has a maximum there.", "The values leave out spin–orbit coupling."], "structure": {"cell": {"a": 5.537, "c": 7.915}, "sites": [["Ca", "4f", "1/3", "2/3", 0.0687], ["V", "2a", 0, 0, 0], ["Ir", "6h", 0.8303, 0.6606, 0.25]], "relaxed_in": "r²SCAN", "starting_structure": "a guess, made by putting other elements into another crystal's structure, and relaxing or resizing it with learned potentials"}, "values": {"mean_charges_e": {"Ca": 1.32, "V": 1.07, "Ir": -1.24}, "mean_basin_volumes_Å3": {"Ca": 12.0, "V": 11.2, "Ir": 23.3}}, "ground_state": {"method": "r²SCAN", "program": "our DFT code", "energy_above_hull_meV_per_atom": 0, "magnetic_order": "none"}, "run_times": {"this_property": ["Our DFT code, r²SCAN single point with Bader charges (12 atoms, 648 k-points): 33 s on 4 vCPUs (AMD EPYC)."]}}